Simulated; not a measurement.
{"formula": "Ac6CrSi2S14", "space_group": "P1", "property": "orbital make-up of the electronic states", "method": {"name": "r²SCAN+rVV10, with Löwdin's projections of the states", "program": "our DFT code", "known_error": "In our tests on 61 crystals, our DFT code and VASP agreed within 0.05 eV on a centre and 1 point on a share nine times in ten, but another choice of orbitals often changes a share by 10 to 60% of itself, and typically moves a centre by 0.1 eV, or by 0.3 for an early metal's d and 0.7 for a metal's p."}, "notes": ["Our DFT code projects the states on free atoms' orbitals, made orthogonal by Löwdin's method, and our own script averages over energy, so counts and shares are approximate.", "A shell's centre is the mean energy of the middle 80% of its filled states, over all its element's atoms, and its marks are the means around their 10% and 90% points. Its count includes its share of the bonds, so a formally empty shell has one too.", "Energies are from the valence-band top, and states are counted down to −12 eV, or −17 for Cr 3d, Ac 6d, Si 3p and S 3p. A shell may have gaps between its marks, so its centre is a mean and needn't be a level. Weight in a distant band can pull a mark far out, and the centre too.", "The shares of the highest filled and the lowest empty state are means over any states that are degenerate with them. Those within 0.3 eV can differ, since a flatter band nearby can outweigh that state.", "The rest of the states lies in shells that aren't named, such as most elements' outer s, or in no orbital, as between the atoms. Most metals' empty p shells aren't projected on, so their neighbours' counts and shares take in part of that weight.", "The d shell of Ac is wide enough to take in part of the neighbours' states, so its weight in the filled states can be too high.", "The f shell of Ac is empty in the free atom, so its count is mixed in from other states, and its weight in the filled states depends much on the projection.", "r²SCAN puts the empty f levels of Ac too low, so their share of the lowest empty states can be too high.", "The values leave out spin–orbit coupling.", "The remaining notes are on the crystal's structure and ground state.", "Without a U, the gap in r²SCAN+rVV10 of a compound with moments on an open d shell can be several times too narrow.", "r²SCAN+rVV10 can choose the wrong magnetic order, or give one to a crystal that really has none."], "caution": "The crystal's structure or ground state is in some doubt; see the notes after the results.", "structure": {"cell": {"a": 5.846, "b": 10.53, "c": 10.697, "alpha": 119.15, "beta": 90.5, "gamma": 90.1}, "sites": [["Cr", "1a", 0, 0, 0], ["Ac", "1a", 0.2567, 0.2395, 0.3655], ["Ac", "1a", 0.263, 0.6448, 0.879], ["Ac", "1a", 0.2658, 0.1183, 0.7669], ["Ac", "1a", 0.7492, 0.3563, 0.1224], ["Ac", "1a", 0.7517, 0.8847, 0.2373], ["Ac", "1a", 0.7565, 0.7595, 0.6368], ["Si", "1a", 0.3327, 0.6699, 0.3327], ["Si", "1a", 0.8433, 0.3315, 0.6703], ["S", "1a", 0.2283, 0.2306, 0.0808], ["S", "1a", 0.2288, 0.9243, 0.1535], ["S", "1a", 0.2481, 0.8277, 0.7424], ["S", "1a", 0.4655, 0.5979, 0.1229], ["S", "1a", 0.4684, 0.5253, 0.4007], ["S", "1a", 0.4678, 0.8829, 0.4699], ["S", "1a", 0.4836, 0.3343, 0.6719], ["S", "1a", 0.7496, 0.1754, 0.2604], ["S", "1a", 0.7697, 0.0737, 0.8465], ["S", "1a", 0.7708, 0.7703, 0.9244], ["S", "1a", 0.9732, 0.1183, 0.5339], ["S", "1a", 0.9737, 0.6665, 0.3303], ["S", "1a", 0.9758, 0.4745, 0.5995], ["S", "1a", 0.9776, 0.4047, 0.8807]], "relaxed_in": "r²SCAN+rVV10", "starting_structure": "a guess, made by putting other elements into another crystal's structure, and relaxing or resizing it with learned potentials"}, "values": {"filled_shells": {"Cr 3d": {"electrons_per_atom": 4.7, "centre_eV": -1.92, "lower_mark_eV": -4.2, "upper_mark_eV": -0.4}, "Ac 6d": {"electrons_per_atom": 1.8, "centre_eV": null, "lower_mark_eV": null, "upper_mark_eV": -2.5}, "Ac 5f": {"electrons_per_atom": 0.4, "centre_eV": -3.18, "lower_mark_eV": -5.2, "upper_mark_eV": -2.0}, "Si 3p": {"electrons_per_atom": 2.2, "centre_eV": null, "lower_mark_eV": null, "upper_mark_eV": -4.7}, "S 3p": {"electrons_per_atom": 4.6, "centre_eV": -3.49, "lower_mark_eV": -6.0, "upper_mark_eV": -2.1}}, "shares_within_0.3_eV_of_the_valence_band_top_percent": {"Cr 3d": 60, "S 3p": 29, "Ac 6d": 4, "Ac 5f": 3, "the rest": 4}, "shares_within_0.3_eV_of_the_conduction_band_bottom_percent": {"Cr 3d": 39, "Ac 6d": 31, "S 3p": 17, "Ac 5f": 4, "Si 3p": 1, "the rest": 8}, "shares_of_the_highest_filled_state_percent": {"Cr 3d": 59, "S 3p": 31, "Ac 6d": 4, "Ac 5f": 3, "the rest": 4}, "shares_of_the_lowest_empty_state_percent": {"Cr 3d": 41, "Ac 6d": 30, "S 3p": 15, "Ac 5f": 4, "Si 3p": 1, "the rest": 9}}, "ground_state": {"method": "r²SCAN+rVV10", "program": "our DFT code", "energy_above_hull_meV_per_atom": 0, "magnetic_order": "antiferromagnetic"}, "notes_on_the_results": {"notes": ["Part of Ac 6d lies far down, among the s bands, which pull its lower mark down to −13.7 eV, and can pull its centre too, which comes out at −5.32 eV, so neither is given as a value.", "Part of Si 3p lies far down, among the s bands, which pull its lower mark down to −14.2 eV, and can pull its centre too, which comes out at −8.21 eV, so neither is given as a value.", "The remaining notes are on the crystal's structure and ground state.", "The crystal's relaxation began in space group P3 with 23 atoms in the primitive cell, and didn't keep that symmetry."]}, "run_times": {"this_property": ["Our DFT code, r²SCAN+rVV10 single point with density of states (46 atoms, 36 k-points, 180-point k-mesh for the density of states, spin-polarised): 53 min on 16 vCPUs (Intel Xeon)."]}}